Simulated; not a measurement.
{"formula": "Sr3H5F", "space_group": "Cmcm", "property": "effective masses", "method": {"name": "r²SCAN without spin–orbit coupling or phonons, as the bare bands' conductivity masses, averaged over each edge's carriers at 300 K", "program": "The DFT code and BoltzTraP2 26.3.1", "known_error": "In our tests against HSE06 with spin–orbit coupling, r²SCAN's mean masses were 8% off for the electrons of 12 semiconductors and 13% off for the holes of nine, which were mostly too light."}, "notes": ["A carrier's mass is the harmonic mean over directions.", "The distance to the next band is the least at one k-point, among the states within 0.1 eV of the edge.", "Values are capped at 50 mₑ. A heavier mass is only rough, and the interpolation's noise can make it far too light.", "Coordinates of k are in the reciprocal axes of the conventional cell.", "The remaining notes are on the crystal's structure and ground state.", "The gap in r²SCAN is typically 20 to 30% too narrow, by our tests."], "caution": "The crystal's structure or ground state is in some doubt; see the notes after the results.", "values": {"electron_mass_mₑ": 0.56, "electron_masses_by_direction_mₑ": {"along b": 0.49, "along c": 0.51, "along a": 0.75}, "electron_density_of_states_mass_mₑ": 0.56, "effective_density_of_conduction_states_at_300_K_per_cm3": 1e+19, "conduction_bottom_at": "Γ", "distance_to_the_next_conduction_band_eV": 1.18, "hole_mass_mₑ": 0.67, "hole_masses_by_direction_mₑ": {"along a": 0.42, "along c": 0.49, "along b": "over 50"}, "hole_density_of_states_mass_mₑ": 2.0, "effective_density_of_valence_states_at_300_K_per_cm3": 6.8e+19, "valence_top_at": "zone-boundary point k = (0, 1, 0)", "distance_to_the_next_valence_band_eV": 1.01}, "structure": {"cell": {"a": 3.93, "b": 13.644, "c": 10.558}, "sites": [["Sr", "4c", 0, 0.0714, 0.25], ["Sr", "8f", 0, 0.3766, 0.061], ["H", "4a", 0, 0, 0], ["H", "8f", 0, 0.1945, 0.0727], ["H", "8f", 0, 0.4575, 0.634], ["F", "4c", 0, 0.885, 0.25]], "relaxed_in": "r²SCAN", "starting_structure": "a guess, made by putting other elements into a known structure and scaling its cell"}, "ground_state": {"method": "r²SCAN", "program": "dft", "energy_above_hull_meV_per_atom": 83, "magnetic_order": "none"}, "notes_on_the_results": {"notes": ["The valence band comes within 0.02 eV of its top at Γ too.", "Holes, whose edge lies at the zone-boundary point k = (0, 1, 0): 0.42 mₑ along a, 0.49 along c and 3900 along b, with a harmonic mean of 0.67. Their band comes within 0.02 eV of that edge at Γ, where the gap counts as direct. Their density-of-states mass, with all bands and valleys, is 1.95 mₑ. At the edge's own wavevector, the next band lies 1.48 eV lower. Among the states within 0.1 eV of the edge, that vertical distance falls to about 1.01 eV.", "The remaining notes are on the crystal's structure and ground state.", "The crystal's relaxation moved far from the starting structure."]}, "run_times": {"this_property": ["r²SCAN single point with band energies, 6 runs (18 atoms, 48 k-points): from 6 s (bands at 48 k-points) to 20 s (bands at 320 k-points) on 16 vCPUs, summing to 70 s.", "r²SCAN single point with band energies (18 atoms, 48 k-points, bands at 1 k-point): 10 s on 4 vCPUs (Intel Xeon).", "BoltzTraP2, band interpolation and Boltzmann transport (18 atoms, 2 bands, 641 irreducible k-points): 17 s on 4 vCPUs (AMD EPYC).", "Together these used 20 vCPU-minutes."]}}